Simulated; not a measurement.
{"formula": "ScVSn", "space_group": "P4/nmm", "property": "magnetic ordering temperature, exchange couplings and magnons", "method": {"name": "r²SCAN linear response, with a classical Monte Carlo", "program": "The DFT code and UppASD 6.0.2"}, "notes": ["The spins are turned slightly, with all the electrons free to relax, and the energy is mapped on E = −Σ J e·e over pairs of unit vectors, so a positive J favours parallel spins.", "The Curie–Weiss temperature is much rougher than an ordering temperature, and can have the wrong sign where couplings compete.", "A coupling's neighbours are the number of such pairs that an atom of its first site has, on average.", "The values leave out spin–orbit coupling.", "The remaining notes are on the crystal's structure and ground state.", "r²SCAN can give a metal moments that are too large, or that the real one lacks, and can choose the wrong order.", "r²SCAN's large moments on V made several metals' volumes over 5% too large in our tests."], "caution": "Some of these results are doubtful; see the notes after them.", "structure": {"origin_choice": 2, "cell": {"a": 4.052, "c": 7.516}, "sites": [["Sc", "2c", 0.25, 0.25, 0.3403], ["V", "2a", 0.75, 0.25, 0], ["Sn", "2c", 0.25, 0.25, 0.7402]], "relaxed_in": "r²SCAN", "starting_structure": "a guess, made by putting other elements into a known structure and scaling its cell"}, "values": {"neel_temperature_K": 678, "mean_field_temperature_K": 1230, "curie_weiss_temperature_K": -2110, "model_keeps_the_order": true, "magnon_bandwidth_meV": 311, "fastest_magnon_speed_km_per_s": 130, "slowest_magnon_speed_km_per_s": 92, "mean_spins_with_what_they_induce_μB": {"V": 2.11}, "chief_couplings": [{"pair": "V–V", "distance_Å": 2.87, "neighbours": 4, "spins": "opposed", "J_meV": -104.8}, {"pair": "V–V", "distance_Å": 4.05, "neighbours": 4, "spins": "parallel", "J_meV": -37.5}, {"pair": "V–V", "distance_Å": 8.54, "neighbours": 8, "spins": "parallel", "J_meV": 3.6}]}, "ground_state": {"method": "r²SCAN", "program": "dft", "energy_above_hull_meV_per_atom": 58, "magnetic_order": "antiferromagnetic"}, "notes_on_the_results": {"notes": ["The state that began with all its spins parallel has moments of quite other sizes, and lies 174 meV per spin above this order in r²SCAN, which is far less than in the model. So its spins don't follow the model, and none of these values can be relied on.", "In this calculation it is a metal.", "All of one atom's couplings add up to: V +317 meV. In such a sum each counts as positive where it favours this order. The model fades them out between 12 and 24 Å, and each sum is of the faded ones, though the chief couplings are given whole. In the model, parallel spins lie 431 meV per spin above this order, with the structure held.", "In the model this order is stable against every small turn, so no spiral, canting or other order lies lower.", "Couplings that oppose this order cancel 36% of those that favour it. The Monte Carlo's figure is sensitive to errors in that share.", "The magnons are from linear spin-wave theory without anisotropy. The higher magnons would be broadened by the electrons' spin flips.", "The response is on a k-mesh of 864 points, with a smearing of 0.1 eV.", "A metal's distant couplings converge slowly. In our test on 142 metals of up to 16 atoms, by the force theorem, a k-mesh 1.5 times as fine, with the couplings faded out by 36 Å, changed the mean-field temperature by a median 1%. It changed those stiffnesses and magnon speeds that we would give as values by a median 3%, and one in ten by over 14%, and it reversed the order's stability against small turns in 9 of the metals."]}, "run_times": {"this_property": ["r²SCAN single point (6 atoms, 128 k-points, spin-polarised, light settings): 11 s on 4 vCPUs (AMD EPYC).", "r²SCAN single point with exchange couplings (6 atoms, 864 k-points, spin-polarised): 8.4 min on 8 vCPUs (Intel Xeon).", "UppASD, classical Heisenberg Monte Carlo temperature scan with the model's ground state and spin waves (2 spins and 930 couplings per cell, supercells of some thousands of spins): 14 min on 2 vCPUs (AMD EPYC).", "Together these used 96 vCPU-minutes."]}}